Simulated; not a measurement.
{"formula": "Na5CaTaP4", "space_group": "Cc", "property": "orbital make-up of the electronic states", "method": {"name": "r²SCAN, with Löwdin's projections of the states", "program": "our DFT code", "known_error": "In our tests on 61 crystals, our DFT code and VASP agreed within 0.05 eV on a centre and 1 point on a share nine times in ten, but another choice of orbitals often changes a share by 10 to 60% of itself, and typically moves a centre by 0.1 eV, or by 0.3 for an early metal's d and 0.7 for a metal's p."}, "notes": ["Our DFT code projects the states on free atoms' orbitals, made orthogonal by Löwdin's method, and our own script averages over energy, so counts and shares are approximate.", "A shell's centre is the mean energy of the middle 80% of its filled states, over all its element's atoms, and its marks are the means around their 10% and 90% points. Its count includes its share of the bonds, so a formally empty shell has one too.", "Energies are from the valence-band top, and states are counted down to −17 eV. A shell may have gaps between its marks, so its centre is a mean and needn't be a level. Weight in a distant band can pull a mark far out, and the centre too.", "The shares of the highest filled and the lowest empty state are means over any states that are degenerate with them. Those within 0.3 eV can differ, since a flatter band nearby can outweigh that state.", "The rest of the states lies in shells that aren't named, such as most elements' outer s, or in no orbital, as between the atoms. Most metals' empty p shells aren't projected on, so their neighbours' counts and shares take in part of that weight.", "The empty d shell of Ca is projected on for the shares, and not for the counts.", "The d shell of Ca is wide enough to take in part of the neighbours' states, so its weight in the filled states can be too high.", "These states are calculated without spin–orbit coupling, which would split Ta 5d.", "The remaining notes are on the crystal's structure and ground state.", "The gap in r²SCAN is typically 20 to 30% too narrow, by our tests."], "structure": {"cell": {"a": 9.205, "b": 15.996, "c": 7.183, "beta": 91.61}, "sites": [["Na", "4a", 0, 0.0338, 0], ["Na", "4a", 0.0094, 0.359, 0.3321], ["Na", "4a", 0.2271, 0.4303, 0.8032], ["Na", "4a", 0.2873, 0.0707, 0.3471], ["Na", "4a", 0.3018, 0.2663, 0.497], ["Ca", "4a", 0.2063, 0.2359, 0.0047], ["Ta", "4a", 0.0067, 0.1661, 0.6107], ["P", "4a", 0.0007, 0.3073, 0.7211], ["P", "4a", 0.01, 0.1711, 0.2793], ["P", "4a", 0.2165, 0.0981, 0.7355], ["P", "4a", 0.2878, 0.401, 0.1976]], "relaxed_in": "r²SCAN", "starting_structure": "a guess, made by putting other elements into another crystal's structure, and relaxing or resizing it with learned potentials"}, "values": {"filled_shells": {"Ta 5d": {"electrons_per_atom": 3.9, "centre_eV": null, "lower_mark_eV": null, "upper_mark_eV": -1.3}, "P 3p": {"electrons_per_atom": 4.4, "centre_eV": -1.42, "lower_mark_eV": -2.7, "upper_mark_eV": -0.2}}, "shares_within_0.3_eV_of_the_valence_band_top_percent": {"P 3p": 90, "Ca 3d": 4, "Ta 5d": 1, "the rest": 4}, "shares_within_0.3_eV_of_the_conduction_band_bottom_percent": {"Ta 5d": 34, "Ca 3d": 30, "P 3p": 15, "the rest": 21}, "shares_of_the_highest_filled_state_percent": {"P 3p": 91, "Ca 3d": 3, "Ta 5d": 2, "the rest": 4}, "shares_of_the_lowest_empty_state_percent": {"Ca 3d": 34, "Ta 5d": 28, "P 3p": 15, "the rest": 23}}, "ground_state": {"method": "r²SCAN", "program": "our DFT code", "energy_above_hull_meV_per_atom": 0, "magnetic_order": "none"}, "notes_on_the_results": {"notes": ["Part of Ta 5d lies far down, among the s bands, which pull its lower mark down to −6.3 eV, and can pull its centre too, which comes out at −2.14 eV, so neither is given as a value."]}, "run_times": {"this_property": ["Our DFT code, r²SCAN single point with density of states, 2 runs (22 atoms, 4×4×4 k-mesh, 392-point k-mesh for the density of states): 2.6 to 3.3 min each on 16 vCPUs (Intel Xeon).", "Of these, the runs added for the analysis of the shells (methods run: r²SCAN) used 53 vCPU-minutes.", "Of these, the runs added for the analysis of the band edges (methods run: r²SCAN) used 42 vCPU-minutes.", "A calculation may also rest on runs that weren't added for it."]}}